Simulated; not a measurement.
{"formula": "Fr4Cu3F10", "space_group": "C2/m", "property": "relaxed structure and formation energy", "method": {"name": "r²SCAN", "program": "dft", "known_error": "On oxides and halides in our tests, it missed measured formation enthalpies by 0.07 eV per atom and volumes by 1% on average."}, "notes": ["A learned potential took the relaxation's first steps, and DFT finished it. No distortion of lower symmetry was looked for, except any that an order of spins or orbitals brings, so the crystal may be unstable against one.", "The values with spin–orbit coupling rest on a further run, with no atom moved and the spins started along c. All the others leave it out.", "The hull is built from a list of measured and predicted phases of these elements, in the same method. Most of those were relaxed by a learned potential and then loosely by DFT, which in a few left the potential's cell as it was.", "A label such as Fr1 counts that element's sites, in the structure's order.", "The formation energy is relative to bcc Fr (a calculated form, as the solid has never been made), fcc Cu and F₂ molecules.", "Our list of phases has no other structure of this formula, so none was compared.", "Nearly all the compounds of Fr from which the hull is built are copies of like elements' compounds, so a missing competing phase is likelier than usual.", "Francium has no stable isotope, so this crystal is radioactive.", "r²SCAN can choose the wrong magnetic order, or give one to a crystal that really has none."], "caution": "Some of these results are doubtful; see the notes after them.", "structure": {"cell": {"a": 14.337, "b": 6.356, "c": 8.062, "beta": 117.51}, "sites": [["Fr", "4i", 0.1884, 0, 0.7852], ["Fr", "4i", 0.4656, 0, 0.7138], ["Cu", "2a", 0, 0, 0], ["Cu", "4i", 0.1963, 0, 0.3181], ["F", "4f", 0.25, 0.25, 0.5], ["F", "4i", 0.0681, 0, 0.3316], ["F", "4i", 0.3146, 0, 0.2792], ["F", "8j", 0.1083, 0.2066, 0.0662]], "relaxed_in": "r²SCAN", "before_relaxation": {"source": "a guess, made by putting other elements into another crystal's structure, with its cell estimated from like compounds, by learned potentials and a fit to DFT's volumes", "space_group": "C2/m", "cell": {"a": 14.237, "b": 6.327, "c": 8.042, "beta": 116.69}, "sites": [["Fr", "4i", 0.1867, 0, 0.7867], ["Fr", "4i", 0.4637, 0, 0.7121], ["Cu", "2a", 0, 0, 0], ["Cu", "4i", 0.1966, 0, 0.317], ["F", "4f", 0.25, 0.25, 0.5], ["F", "4i", 0.0676, 0, 0.3383], ["F", "4i", 0.3183, 0, 0.2783], ["F", "8j", 0.109, 0.213, 0.0608]]}}, "values": {"formation_energy_eV_per_atom": -2.381, "energy_above_hull_meV_per_atom": 4, "band_gap_eV": 0.72, "gap_is_direct": true, "least_direct_gap_eV": 0.72, "density_g_per_cm3": 6.49, "volume_Å3_per_atom": 19.17, "magnetic_order": "ferromagnetic", "kind_of_order_is_decided_in_this_method": false, "net_moment_μB_per_formula_unit": 3.0, "formation_energy_with_spin_orbit_eV_per_atom": -2.382, "band_gap_with_spin_orbit_eV": 0.71, "dimensions_of_bonding": 3, "is_polar": false, "nearest_neighbours_Å": {"Cu–F": 1.86, "Fr–F": 3.08}, "neighbours": {"Fr1": "11 F at 3.19 to 3.53 Å", "Fr2": "10 F at 3.08 to 3.22 Å", "Cu1": "6 F (4 at 1.91 and 2 at 2.38 Å) [CuF₆ octahedron, uneven bonds, angles 80 to 100°]", "Cu2": "6 F at 1.86 to 2.25 Å [CuF₆ octahedron, uneven bonds, angles 71 to 101°]", "F1": "2 Cu at 2.06 Å (180° apart) and 4 Fr (2 at 3.18 and 2 at 3.24 Å)", "F2 and F4": "2 Cu (1 at 1.89 to 1.91 and 1 at 2.25 to 2.38 Å) (81 to 84° apart) and 4 Fr at 3.08 to 3.35 Å", "F3": "1 Cu at 1.86 Å and 5 Fr at 3.13 to 3.53 Å"}, "shortest_distances_of_other_pairs_Å": {"Cu–Cu": 2.8, "Fr–Cu": 3.7, "Fr–Fr": 4.0}, "lowest_mixture_of_other_formulas": [{"formula": "Fr7Cu6F19", "space_group": "P2_1/c", "share_of_atoms": 0.753, "formation_energy_eV_per_atom": -2.35, "structure_is_by_analogy": true}, {"formula": "Fr2CuF4", "space_group": "Cmce", "share_of_atoms": 0.247, "formation_energy_eV_per_atom": -2.49, "structure_is_by_analogy": true}], "energy_above_that_mixture_meV_per_atom": 4}, "notes_on_the_results": {"notes": ["The lowest orders that were compared lie within 1 meV per magnetic atom of each other, so in this method the crystal would order only below about 10 K, if at all, unless other pairs of spins couple more strongly.", "Through its 6 F, Cu1 shares faces with 2 Cu. Through its 6 F, Cu2 shares a face with 1 Cu, and corners with 2 Cu (Cu–F–Cu 180°). That count leaves out Fr.", "The relaxed crystal is itself among the listed phases, one built by analogy with a form of Cs₄Cu₃F₁₀.", "The magnetic order is undecided, since the lowest states are too close to rank with confidence.", "The band gap is direct, at the zone-boundary point k = (1, 0, 0). Both edges of the gap belong to the minority spin. The valence bands are as high at the zone-boundary point k = (0, 0, 0.5), to within 0.01 eV. The conduction bands are as low at the zone-boundary point k = (1, 0, −0.5), to within 0.01 eV. Here k is in the reciprocal axes of the conventional cell.", "Without a U, the gap in r²SCAN of a compound with moments on an open d shell can be several times too narrow."]}, "run_times": {"relaxation_and_ground_state": ["The learned potential PET-MAD, first guess at the structure, which DFT may not use (17 atoms): 11 s on 4 vCPUs (AMD EPYC).", "r²SCAN single point, 5 runs (17 atoms, 36 k-points): from 40 s (light settings) to 1.7 min (spin-polarised, light settings) on 4 vCPUs (Intel Xeon), summing to 5.6 min.", "r²SCAN single point, 18 runs (spin-polarised): from 17 s (34 atoms, 25 k-points, light settings) to 90 s (17 atoms, 128 k-points) on 16 vCPUs (Intel Xeon), summing to 13 min.", "r²SCAN relaxation (17 atoms, 60 k-points, spin-polarised, 8 steps): 1.7 min on 16 vCPUs (Intel Xeon).", "r²SCAN single point with band energies, 3 runs (17 atoms, spin-polarised): from 28 s (36 k-points, bands at 15 k-points) to 1.8 min (128 k-points, bands at 143 k-points) on 16 vCPUs (Intel Xeon), summing to 3.3 min.", "r²SCAN+SOC single point with band energies (17 atoms, 36 k-points, bands at 15 k-points): 2.7 min on 16 vCPUs (Intel Xeon).", "Together these used 5.8 vCPU-hours."]}}